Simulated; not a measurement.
{"material": "I4₁/amd Sn(100) on I-42d AgGaSe₂(101)", "family": "metals on semiconductors and insulators", "design": {"substrate": "AgGaSe2", "film": "Sn", "fit": 1}, "method": "One abrupt interface between two stoichiometric slabs in vacuum, at 0 K, with the film strained to the substrate. Each crystal was relaxed beforehand in r²SCAN+rVV10 in VASP. The learned potential PET-MAD ranked its faces and endings, and with D3 chose the arrangement, and but for a ferromagnet set the film's thinning and inner displacements and each slab's far face, which DFT holds as they are. r²SCAN+rVV10 in our DFT code (PAW, 480 eV, dipole correction) relaxed up to 6 Å on each side of the interface, and the same atoms of each slab alone, for up to three pairs of endings. The values are those of the pair with the highest work of separation less what its two cuts cost in the potential. Band edges are those of the unstrained bulk crystals in HSE06, plus any spin–orbit shift from r²SCAN in VASP, lined up by the atoms' potentials in each slab's middle, and followed to the interface along any field there.", "check_against_measurements": {"summary": "The barriers were compared with published measurements on 249 pairs, whatever face was measured and with a pair's two barriers related by its measured gap, and were 0.45 eV off for electrons and 0.53 for holes (root mean square), with the largest misses on wide gaps. Their differences between two substrates under one metal beat predicting none, though for electrons only narrowly without the gaps of over 5 eV, but those between two metals on one substrate didn't: they were 0.44 eV off against 0.38, though 70% of those measured at 0.2 eV or more had the right sign. The works were compared with those of 62 pairs, mostly from liquid drops on ceramics or glass and then raised by 28% (the median by which the solid metals' calculated surface energies exceed their liquids' measured surface tensions), and were 0.76 J/m² too high on average, most of all on nitrides, SiC and diamond, and their differences were worse than predicting none (1.04 against 0.54 J/m²). The dipole is unchecked. Where two metals' barriers were calculated to differ by 0.65 eV or more, the measured difference was typically a third of that, so a ranking of metals is the calculation's, and may not hold in real contacts. The 25 electron barriers that were calculated at 0.6 eV or less, with 1.5 eV or more for holes, were 0.5 eV too low on average. About a fifth of the library was added after this comparison: most of its magnets, ordered alloys and semimetals, every crystal of over 24 atoms, and those with Pr, Nd or a noble gas. Eleven electron barriers with those metals, seven of them Cr's, were then 0.77 eV off, or 0.43 without Cr on BN, which was 2.2 eV too low. Three more were stopped unfinished.", "properties": {"electron barrier": {"bar": "missed, with an error in a change of substrate of 0.63 eV, against a bar of 0.40 and 1.31 for predicting no change", "least_change_taken_as_resolved": "0.65 eV"}, "hole barrier": {"bar": "missed, with an error in a change of substrate of 0.80 eV, against a bar of 0.40 and 1.71 for predicting no change", "least_change_taken_as_resolved": "0.8 eV"}}, "failed": {"a barrier's change between two metals on one substrate": "an error of 0.44 eV, against a bar of 0.40 and 0.38 for predicting no change", "work of separation": "an error in a change of 1.04 J/m², against a bar of 0.45 and 0.54 for predicting no change"}}, "known_limit": "Against measurements of liquid metals on crystals with a gap, this method's works of separation did worse than predicting no change. They are those of ideal, clean faces, and can be many times the measured ones, above all on diamond, SiC and nitrides. Where a line on other endings gives only their values, their warnings weren't printed. Such an ending may have a field, charge in its bands, next to no gap or rearranged atoms, as about half of those in a test of junctions did. Our DFT code often warns that a k-mesh, which is shifted off Γ, lacks the crystal's symmetry. For 107 bulk crystals with that warning, the HSE06 gaps were within 0.1 eV of VASP's. Its effect on the slabs is untested.", "warnings": ["Nothing tests whether the two crystals would react, or whether this interface could be grown. Other faces, endings or oxygen contents can give very different values."], "substrate": {"formula": "AgGaSe2", "space_group": "I-42d", "lattice_lengths_A": [5.982, 5.982, 10.955], "face": "(101)", "cells_in_the_ending": 1, "outer_planes_before_relaxing": "Ag, Se at 0.7 Å, Ag at 1.3 Å, Se at 2.1 Å", "hse06_gap_eV": 1.39, "spin_orbit_coupling_included": true, "bare_ionisation_energy_eV": 5.78, "bare_electron_affinity_eV": 4.39}, "film": {"formula": "Sn", "space_group": "I4_1/amd", "lattice_lengths_A": [5.836, 5.836, 3.185], "face": "(100)", "cells_in_the_ending": 1, "outer_planes_before_relaxing": "Sn₂, Sn₂ at 2.9 Å", "bare_work_function_eV": 4.07}, "fit": "4 cells of Sn(100) on 2 of AgGaSe₂(101), with [010] along [010], in 74.7 Å² and 112 atoms; the film is strained by +2.5% and −2.0% in the plane and −0.3% along its normal", "values": {"electron_barrier_eV": 0.42, "hole_barrier_eV": 0.97, "work_of_separation_J_per_m2": 0.66, "shortest_distance_across_A": 2.75, "interface_dipole_eV": -0.74}, "standard_errors": {}, "definitions": {"electron_barrier_eV": "The substrate's conduction edge less the Fermi level.", "hole_barrier_eV": "The Fermi level less the substrate's valence edge.", "work_of_separation_J_per_m2": "The energy to part the interface into two relaxed slabs, with the film still strained.", "shortest_distance_across_A": "The shortest distance between an atom of the substrate and one of the film.", "interface_dipole_eV": "How far joining raises the film's levels against the substrate's, from where a common vacuum level puts them."}, "search": ["the learned potential PET-MAD, with D3's dispersion, relaxed 32 placings of 2 pairs of endings, and has a work of separation of 0.67 J/m² for this one", "AgGaSe₂ ends, before relaxing and in one cell of its face, in Ag, Se at 0.7 Å, Ag at 1.3 Å, Se at 2.1 Å", "Sn ends, before relaxing and in one cell of its face, in Sn₂, Sn₂ at 2.9 Å"], "other_endings": ["in the same DFT with AgGaSe₂ ending in Se, Ga at 0.5 Å, Se at 1.2 Å, Ga at 1.8 Å, which ranks 0.11 J/m² behind: electron barrier 0.78 eV, hole barrier 0.61 eV, dipole −1.30 eV and work of separation 0.55 J/m²"], "bonding": "shortest distance across 2.75 Å (Sn–Se, the film's atom first); contacts within 1.17 times their covalent radii and 0.7 Å of both atoms' shortest: Sn–Se 2.7 per nm² at 2.75–2.76 Å, Sn–Ag 12.1 per nm² at 2.77–3.17 Å", "structure": {"cell_A": [[5.982, 0.0, 0.0], [0.0, 12.482, 0.0], [0.0, 0.0, 50.4]], "symbols": "Se Ga Se Ga Se Ag Se Ag Se Ga Se Ga Se Ag Se Ag Se Ga Se Ga Se Ag Se Ag Se Ga Se Ga Se Ag Se Ag Se Ga Se Ga Se Ag Se Ag Se Ga Se Ga Se Ag Se Ag Se Ga Se Ga Se Ag Se Ag Se Ga Se Ga Se Ag Se Ag Se Ga Se Ga Se Ag Se Ag Se Ga Se Ga Se Ag Se Ag Sn Sn Sn Sn Sn Sn Sn Sn Sn Sn Sn Sn Sn Sn Sn Sn Sn Sn Sn Sn Sn Sn Sn Sn Sn Sn Sn Sn Sn Sn Sn Sn", "substrate_atoms": 80, "positions_from_the_learned_potential_A": [[4.58, 3.97, 7.4], [5.63, 5.73, 8.49], [1.62, 1.6, 8.22], [2.99, 3.38, 9.08], [1.63, 5.36, 9.71], [0.16, 1.22, 10.38], [4.27, 2.93, 11.1], [5.98, 4.85, 11.72], [1.5, 0.62, 12.57], [2.99, 2.45, 13.07], [1.68, 4.37, 13.72], [5.98, 0.05, 14.38], [4.49, 1.88, 14.87], [5.98, 3.88, 15.69], [4.3, 5.8, 16.35], [2.99, 1.48, 17.0], [1.5, 3.49, 17.82], [2.99, 5.32, 18.32], [4.67, 0.99, 18.97], [5.98, 2.91, 19.63], [4.49, 4.74, 20.12], [2.99, 0.51, 20.94], [1.31, 2.43, 21.6], [2.99, 4.34, 22.25], [4.49, 0.11, 23.07], [5.98, 1.94, 23.57], [4.67, 3.86, 24.22], [5.98, 5.78, 24.88], [1.5, 1.37, 25.37], [2.99, 3.37, 26.19], [1.31, 5.29, 26.85], [0.03, 0.93, 27.51], [4.53, 2.96, 28.27], [0.05, 4.79, 28.84], [1.66, 0.42, 29.52], [3.0, 2.36, 30.05], [1.66, 4.31, 30.62], [0.59, 12.35, 31.87], [4.44, 1.65, 31.83], [5.75, 3.85, 32.42], [1.59, 10.21, 7.4], [2.64, 11.97, 8.49], [4.61, 7.84, 8.22], [0.0, 9.62, 9.08], [4.63, 11.6, 9.71], [3.15, 7.46, 10.38], [1.28, 9.18, 11.1], [2.99, 11.09, 11.72], [4.49, 6.86, 12.57], [5.98, 8.69, 13.07], [4.67, 10.61, 13.72], [2.99, 6.29, 14.38], [1.5, 8.12, 14.87], [2.99, 10.12, 15.69], [1.31, 12.04, 16.35], [5.98, 7.72, 17.0], [4.49, 9.73, 17.82], [5.98, 11.56, 18.32], [1.68, 7.23, 18.97], [2.99, 9.15, 19.63], [1.5, 10.98, 20.12], [5.98, 6.75, 20.94], [4.3, 8.67, 21.6], [5.98, 10.59, 22.25], [1.5, 6.35, 23.07], [2.99, 8.18, 23.57], [1.68, 10.1, 24.22], [2.99, 12.02, 24.88], [4.49, 7.61, 25.37], [5.98, 9.62, 26.19], [4.3, 11.53, 26.85], [3.05, 7.15, 27.53], [1.54, 9.19, 28.27], [3.03, 11.01, 28.83], [4.64, 6.65, 29.57], [0.01, 8.6, 30.06], [4.65, 10.55, 30.59], [3.58, 6.06, 31.94], [1.49, 7.94, 31.83], [2.68, 10.25, 32.31], [0.92, 6.32, 43.0], [3.91, 3.25, 43.0], [3.91, 4.65, 40.25], [0.92, 4.94, 40.25], [0.95, 6.27, 37.47], [3.93, 3.27, 37.41], [3.85, 4.74, 34.4], [0.93, 4.92, 34.71], [0.92, 9.44, 43.0], [3.91, 6.37, 43.0], [3.91, 7.77, 40.25], [0.92, 8.06, 40.25], [0.93, 9.39, 37.44], [3.95, 6.36, 37.11], [3.85, 7.85, 34.4], [0.81, 7.98, 34.48], [0.92, 0.08, 43.0], [3.91, 9.49, 43.0], [3.91, 10.89, 40.25], [0.92, 11.18, 40.25], [0.97, 12.47, 37.07], [3.92, 9.46, 37.27], [3.91, 11.05, 34.7], [0.84, 11.07, 34.33], [0.92, 3.2, 43.0], [3.91, 0.13, 43.0], [3.91, 1.52, 40.25], [0.92, 1.82, 40.25], [0.93, 3.11, 37.22], [3.95, 0.12, 37.46], [3.8, 1.65, 34.49], [0.85, 1.7, 34.39]], "relaxed_positions_A": [[4.58, 3.97, 7.4], [5.63, 5.73, 8.49], [1.62, 1.6, 8.22], [2.99, 3.38, 9.08], [1.63, 5.36, 9.71], [0.16, 1.22, 10.38], [4.27, 2.93, 11.1], [5.98, 4.85, 11.72], [1.5, 0.62, 12.57], [2.99, 2.45, 13.07], [1.68, 4.37, 13.72], [5.98, 0.05, 14.38], [4.49, 1.88, 14.87], [5.98, 3.88, 15.69], [4.3, 5.8, 16.35], [2.99, 1.48, 17.0], [1.5, 3.49, 17.82], [2.99, 5.32, 18.32], [4.67, 0.99, 18.97], [5.98, 2.91, 19.63], [4.49, 4.74, 20.12], [2.99, 0.51, 20.94], [1.31, 2.43, 21.6], [2.99, 4.34, 22.25], [4.49, 0.11, 23.07], [5.98, 1.94, 23.57], [4.67, 3.86, 24.22], [5.98, 5.78, 24.88], [1.5, 1.37, 25.37], [2.99, 3.37, 26.19], [1.31, 5.29, 26.85], [0.04, 0.93, 27.52], [4.53, 2.97, 28.26], [0.05, 4.79, 28.84], [1.65, 0.42, 29.52], [3.01, 2.36, 30.04], [1.67, 4.32, 30.6], [0.6, 12.37, 31.9], [4.46, 1.7, 31.82], [5.74, 3.95, 32.39], [1.59, 10.21, 7.4], [2.64, 11.97, 8.49], [4.61, 7.84, 8.22], [0.0, 9.62, 9.08], [4.63, 11.6, 9.71], [3.15, 7.46, 10.38], [1.28, 9.18, 11.1], [2.99, 11.09, 11.72], [4.49, 6.86, 12.57], [5.98, 8.69, 13.07], [4.67, 10.61, 13.72], [2.99, 6.29, 14.38], [1.5, 8.12, 14.87], [2.99, 10.12, 15.69], [1.31, 12.04, 16.35], [5.98, 7.72, 17.0], [4.49, 9.73, 17.82], [5.98, 11.56, 18.32], [1.68, 7.23, 18.97], [2.99, 9.15, 19.63], [1.5, 10.98, 20.12], [5.98, 6.75, 20.94], [4.3, 8.67, 21.6], [5.98, 10.59, 22.25], [1.5, 6.35, 23.07], [2.99, 8.18, 23.57], [1.68, 10.1, 24.22], [2.99, 12.02, 24.88], [4.49, 7.61, 25.37], [5.98, 9.62, 26.19], [4.3, 11.53, 26.85], [3.05, 7.15, 27.54], [1.54, 9.19, 28.26], [3.03, 11.02, 28.83], [4.64, 6.65, 29.56], [0.03, 8.6, 30.06], [4.67, 10.56, 30.58], [3.61, 6.1, 31.97], [1.49, 7.96, 31.83], [2.7, 10.29, 32.31], [0.92, 6.24, 43.03], [3.91, 3.17, 43.03], [3.92, 4.57, 40.29], [0.93, 4.86, 40.28], [0.96, 6.22, 37.55], [3.94, 3.18, 37.45], [3.84, 4.74, 34.4], [0.93, 4.91, 34.76], [0.92, 9.36, 43.03], [3.91, 6.3, 43.03], [3.92, 7.69, 40.29], [0.93, 7.98, 40.28], [0.94, 9.35, 37.5], [3.96, 6.26, 37.05], [3.86, 7.89, 34.4], [0.84, 7.97, 34.5], [0.92, 0.0, 43.03], [3.91, 9.42, 43.03], [3.92, 10.81, 40.29], [0.93, 11.1, 40.28], [0.98, 12.42, 37.01], [3.93, 9.35, 37.29], [3.9, 11.07, 34.75], [0.84, 11.06, 34.33], [0.92, 3.12, 43.03], [3.91, 0.05, 43.03], [3.92, 1.45, 40.29], [0.93, 1.74, 40.28], [0.95, 3.03, 37.24], [3.97, 0.02, 37.54], [3.83, 1.66, 34.51], [0.87, 1.74, 34.37]], "largest_force_eV_per_A": 0.02}, "run_times": ["structure search with the learned potential PET-MAD and D3 (112 atoms): 290 s on 16 vCPUs (AMD EPYC).", "r²SCAN+rVV10 potentials and edges of a bulk crystal in our DFT code (8 atoms): 7 s on 16 vCPUs (Intel Xeon).", "HSE06 band edges of a bulk crystal in our DFT code (8 atoms): 15 s on 16 vCPUs (AMD EPYC).", "r²SCAN+rVV10 relaxation of a slab in our DFT code, 5 runs (32 to 112 atoms): 16 to 460 s each on 16 vCPUs (AMD EPYC, Intel Xeon).", "r²SCAN+rVV10 single point of a slab in our DFT code, 2 runs (112 atoms): 173 to 324 s each on 60 vCPUs (AMD EPYC).", "r²SCAN+rVV10 single point of a slab in our DFT code, 3 runs (32 to 80 atoms): 53 to 327 s each on 16 vCPUs (Intel Xeon)."]}